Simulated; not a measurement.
{"material": "P4/nmm SnO(001) on Pca2₁ Bi₂WO₆(010)", "family": "junctions of semiconductors and insulators", "design": {"substrate": "Bi2WO6", "film": "SnO", "fit": 1}, "method": "Our DFT code. r²SCAN+rVV10 with PAW at 480 eV and a dipole correction, on two stoichiometric slabs that meet at one interface, in vacuum. A metal's slab is about 12 Å thick, and another's about 18 to 22 Å, or less in the densest crystals. The learned potential PET-MAD, with D3, thins the strained film, relaxes each slab's far face, and searches the placings of a few stored endings. It moves a magnetic metal, and some other magnets, only as a whole, and those thin as a usual metal does. For up to three pairs of endings, DFT then relaxes up to 6 Å on each side of the interface, with the rest of the film rigid, and the same atoms of each slab alone. The values are those of the pair with the highest work of separation less the cost of its two cuts, which is the potential's less what the bare slabs gain in DFT. Band edges are the unstrained bulk crystals' in HSE06, plus spin–orbit shifts from r²SCAN in VASP where an element is as heavy as Cu (in a magnet, only with Se, Br, Te or I). They are lined up by the atoms' potentials in each slab's middle, and followed to the interface along any field there. Where a metal's carriers enter r²SCAN's own bands, they are read just behind the relaxed atoms. The crystals were relaxed once beforehand in VASP's r²SCAN+rVV10, and PET-MAD ranked their faces.", "check_against_measurements": {"summary": "The valence offsets were compared with published measurements on 103 pairs, whatever face was measured, and the conduction offsets on 40, many of them derived from measured gaps. They were 0.91 and 0.93 eV off (root mean square). Half of the valence offsets were within 0.38 eV, but 19 missed by over 1 eV, and the worst by 3.9 eV. Sorted afterwards, those with a face that is said to be made neutral by a partly filled plane, or with a warning of a field, did no better than predicting no change, and those with a gap of over 6 eV were about 1.2 eV off. The work and the dipole are unchecked. About a fifth of the library was added after this comparison: most of its magnets, ordered alloys and semimetals, every crystal of over 24 atoms, and those with Pr, Nd or a noble gas.", "properties": {"valence offset": {"bar": "missed, with a mean error in a change of 0.92 eV, against a bar of 0.35 and 1.76 for predicting no change", "least_change_taken_as_resolved": "0.95 eV"}, "conduction offset": {"bar": "missed, with a mean error in a change of 0.70 eV, against a bar of 0.35 and 1.42 for predicting no change", "least_change_taken_as_resolved": "0.95 eV"}}}, "no_result": "The band edges of bulk Bi₂WO₆ couldn't be calculated, so no DFT was run on the interface. The electrons did not reach self-consistency.", "run_times": ["r²SCAN+rVV10 potentials and edges of a bulk crystal in our DFT code, 2 runs (4 to 36 atoms): 7 to 12 s each on 16 vCPUs (AMD EPYC, Intel Xeon).", "HSE06 band edges of a bulk crystal in our DFT code (36 atoms): 23 s on 60 vCPUs (AMD EPYC).", "HSE06 band edges of a bulk crystal in our DFT code (4 atoms): 8 s on 16 vCPUs (AMD EPYC).", "structure search with the learned potential PET-MAD and D3 (112 atoms): 415 s on 16 vCPUs (Intel Xeon)."]}